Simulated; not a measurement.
{"series": "Paramagnetic C on a site of O, at the charge 0, with S = 1", "what_changes": "the host or the site, and with them perhaps the atom that holds the spin", "about": "These values are gathered from the members' own records, and the series may have further members that aren't given here. A pair of members is compared in the methods that have both. The methods disagree on it if two put it in opposite orders, each by more than any stated margin, and it's otherwise too close to tell if one is within that margin. Signs are counted likewise. A percentage is null where the mean size is within the margin. Agreement between methods doesn't show that they're right.", "quantities": [{"quantity": "the isotropic hyperfine coupling of ¹³C, in MHz", "methods_and_checks": ["These are calculated by DFT in VASP, in HSE06, a dielectric-dependent PBE0, r²SCAN and PBEsol, all at HSE06's static structure, with no spin–orbit coupling. Even in the hybrids, a small isotropic part can be off by tens of per cent or more for that reason, as each record's tests on radicals show. Each cell has one k-point. For the same spin density a coupling goes as 1/S. Against measured couplings, HSE06's median error in size was 7% for nuclei other than transition-metal guests' own, which passed our check, and 39% for those, which missed it: d³ and d⁵ ions were too small, and the d⁷ and d⁸ ions of Co, Ni and Cu too large."], "members": [{"member": "C_O(0) in hexagonal La₂O₃", "note": "on site 1 of O's 2 kinds (6 La at a mean 2.73 Å in the crystal)", "HSE06": 10.7, "DD-PBE0": 10.8, "r²SCAN": 70.6}, {"member": "C_O(0) in rock-salt MgO", "HSE06": 9.12, "DD-PBE0": 9.48, "r²SCAN": 61.2}, {"member": "C_O(0) in wurtzite ZnO", "HSE06": 31.1, "DD-PBE0": 31.0, "r²SCAN": 90.0}, {"member": "C_O(0) in α-Al₂O₃", "HSE06": 19.8, "DD-PBE0": 20.5, "r²SCAN": 72.5}, {"member": "C_O(0) in α-quartz SiO₂", "HSE06": 99.8, "DD-PBE0": 109.0, "r²SCAN": 160.0}]}, {"quantity": "the net spin in the space that is nearer to the guest than to any other atom, in electrons", "methods_and_checks": ["These are calculated by DFT in VASP, in HSE06, a dielectric-dependent PBE0, r²SCAN and PBEsol, all at HSE06's static structure, with no spin–orbit coupling. Even in the hybrids, a small isotropic part can be off by tens of per cent or more for that reason, as each record's tests on radicals show. Each cell has one k-point. For the same spin density a coupling goes as 1/S. Against measured couplings, HSE06's median error in size was 7% for nuclei other than transition-metal guests' own, which passed our check, and 39% for those, which missed it: d³ and d⁵ ions were too small, and the d⁷ and d⁸ ions of Co, Ni and Cu too large."], "members": [{"member": "C_O(0) in hexagonal La₂O₃", "note": "on site 1 of O's 2 kinds (6 La at a mean 2.73 Å in the crystal)", "HSE06": 1.612, "DD-PBE0": 1.607, "r²SCAN": 1.6, "PBEsol": 1.53}, {"member": "C_O(0) in rock-salt MgO", "HSE06": 1.444, "DD-PBE0": 1.462, "r²SCAN": 1.442, "PBEsol": 1.363}, {"member": "C_O(0) in wurtzite ZnO", "HSE06": 1.28, "DD-PBE0": 1.27, "r²SCAN": 1.198, "PBEsol": 1.077}, {"member": "C_O(0) in α-Al₂O₃", "HSE06": 1.432, "DD-PBE0": 1.448, "r²SCAN": 1.428, "PBEsol": 1.352}, {"member": "C_O(0) in α-quartz SiO₂", "HSE06": 1.7, "DD-PBE0": 1.725, "r²SCAN": 1.698, "PBEsol": 1.637}], "agreement": {"margin": 0.02, "all methods": {"on_each_member's_sign": {"agree": 5, "disagree": 0}, "on_each_pair's_order": {"agree": 9, "disagree": 0, "too_close_to_tell": 1}}, "DD-PBE0 against HSE06": {"on_each_member's_sign": {"agree": 5, "disagree": 0}, "on_each_pair's_order": {"agree": 9, "disagree": 0, "too_close_to_tell": 1}, "mean_difference": 0.0088, "mean_absolute_difference_as_percent_of_the_mean_size": 1.0, "mean_absolute_difference_in_changes_between_members_as_percent_of_their_mean_size": 9.1}, "r²SCAN against HSE06": {"on_each_member's_sign": {"agree": 5, "disagree": 0}, "on_each_pair's_order": {"agree": 9, "disagree": 0, "too_close_to_tell": 1}, "mean_difference": -0.0204, "mean_absolute_difference_as_percent_of_the_mean_size": 1.4, "mean_absolute_difference_in_changes_between_members_as_percent_of_their_mean_size": 16.7}, "PBEsol against HSE06": {"on_each_member's_sign": {"agree": 5, "disagree": 0}, "on_each_pair's_order": {"agree": 9, "disagree": 0, "too_close_to_tell": 1}, "mean_difference": -0.102, "mean_absolute_difference_as_percent_of_the_mean_size": 6.8, "mean_absolute_difference_in_changes_between_members_as_percent_of_their_mean_size": 27.6}}}]}